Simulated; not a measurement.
{"material": "amorphous Si₆₀La₂₁Y₁₉ oxide", "family": "silicate, aluminate and oxynitride glasses", "design": {"Al": 0, "Mg": 0, "Sr": 0, "La": 21, "Y": 19, "Sc": 0, "Ta": 0, "Ti": 0, "nitrogen": 0}, "nominal_atomic_percent": {"Si": 21.43, "La": 7.5, "Y": 6.79, "O": 64.29}, "method": "One small cell of this glass, which a learned potential quenched from the melt. r²SCAN in the DFT code relaxed the atoms without spin, in a cell whose volume the potential had set, and HSE06 was run on the result. A gap lies between a cell's highest filled and lowest empty levels at Γ, so tail and defect states count. The formation energy is from the elements' crystals and O₂ and N₂ molecules, with no correction. The quench is many orders of magnitude faster than any real melt's, and the glass has no hydrogen or pores, so a deposited film may be denser or lighter. This composition may crystallise or unmix when it is really melted.", "check_against_measurements": "None of these values has been checked against measurements.", "atoms_in_the_cell": {"La": 6, "O": 52, "Si": 17, "Y": 6}, "shows_crystalline_order": false, "formation_energy_ev_per_atom": -3.272, "r2scan_gap_ev": 4.419, "hse06_gap_ev": 5.693, "relaxation": {"converged": true, "steps": 7, "energy_change_ev": -0.102, "largest_force_left_ev_per_angstrom": 0.057}, "structure_from_the_learned_potential": {"cubic_cell_side_angstrom": 10.536, "positions_angstrom": {"La": [[4.213, 8.632, 6.859], [6.381, 7.755, 10.196], [9.832, 0.04, 9.948], [5.755, 0.573, 3.177], [4.615, 3.385, 0.543], [9.051, 5.883, 3.969]], "O": [[8.939, 6.847, 7.907], [7.893, 7.482, 5.552], [6.792, 5.638, 7.252], [0.094, 3.596, 5.309], [2.368, 6.941, 0.324], [8.449, 1.18, 6.599], [4.984, 4.383, 5.03], [2.568, 10.461, 0.01], [6.256, 2.144, 5.043], [7.446, 4.455, 4.153], [4.654, 8.86, 0.872], [10.257, 2.128, 0.649], [7.708, 9.162, 0.934], [8.636, 6.226, 1.52], [2.68, 4.861, 5.715], [3.262, 2.216, 9.253], [3.13, 4.899, 3.098], [0.081, 0.818, 4.625], [0.505, 6.067, 5.617], [1.583, 2.719, 3.463], [0.921, 7.646, 7.508], [9.538, 9.39, 7.722], [9.483, 2.742, 3.176], [10.055, 9.708, 2.022], [8.017, 1.082, 9.27], [7.505, 5.361, 9.802], [10.255, 8.115, 9.851], [5.28, 10.387, 5.509], [0.543, 5.072, 2.582], [10.149, 4.987, 10.337], [7.938, 3.377, 8.001], [1.295, 4.073, 7.616], [3.275, 9.99, 2.622], [10.356, 8.462, 5.0], [2.286, 8.403, 5.417], [3.053, 4.841, 9.432], [2.285, 3.556, 1.107], [4.239, 7.207, 8.855], [5.52, 3.977, 8.859], [1.03, 1.174, 8.889], [6.611, 8.208, 7.795], [5.6, 2.988, 2.782], [4.725, 6.04, 0.625], [7.768, 9.801, 3.579], [3.264, 10.28, 8.013], [6.053, 1.464, 7.586], [8.123, 3.61, 1.07], [1.491, 7.754, 2.687], [4.745, 0.99, 1.075], [3.877, 2.063, 6.241], [8.112, 1.028, 1.782], [4.203, 6.835, 4.373]], "Si": [[8.46, 9.937, 2.116], [1.787, 4.065, 2.539], [10.048, 7.977, 8.272], [1.08, 4.599, 6.131], [0.16, 2.364, 4.207], [9.039, 2.382, 1.652], [8.655, 5.022, 0.415], [3.773, 5.314, 4.555], [6.134, 3.567, 4.193], [3.548, 6.277, 9.981], [7.538, 7.093, 7.061], [3.776, 10.229, 1.063], [5.292, 1.344, 6.166], [0.938, 7.671, 5.868], [7.667, 1.741, 7.863], [2.587, 0.723, 9.071], [6.953, 4.553, 8.451]], "Y": [[1.1, 3.375, 9.764], [1.234, 9.672, 3.577], [3.711, 3.693, 7.599], [0.34, 6.938, 1.064], [8.773, 9.877, 5.648], [3.546, 7.383, 2.265]]}}, "structure_relaxed_by_dft": {"cubic_cell_side_angstrom": 10.536, "positions_angstrom": {"La": [[4.213, 8.616, 6.878], [6.364, 7.774, 10.178], [9.846, 0.05, 9.924], [5.777, 0.587, 3.185], [4.622, 3.386, 0.538], [9.051, 5.891, 3.989]], "O": [[8.919, 6.846, 7.905], [7.87, 7.444, 5.535], [6.776, 5.638, 7.279], [0.107, 3.598, 5.298], [2.364, 6.939, 0.318], [8.429, 1.228, 6.586], [4.992, 4.376, 5.008], [2.541, 10.502, 0.035], [6.237, 2.133, 5.027], [7.477, 4.437, 4.227], [4.636, 8.887, 0.826], [10.289, 2.142, 0.643], [7.697, 9.135, 0.965], [8.643, 6.222, 1.55], [2.687, 4.87, 5.674], [3.292, 2.219, 9.25], [3.135, 4.872, 3.061], [0.084, 0.812, 4.643], [0.498, 6.067, 5.635], [1.569, 2.692, 3.441], [0.902, 7.676, 7.519], [9.489, 9.398, 7.727], [9.476, 2.705, 3.181], [10.066, 9.663, 2.036], [8.004, 1.063, 9.265], [7.502, 5.382, 9.836], [10.227, 8.129, 9.856], [5.283, 10.39, 5.53], [0.537, 5.048, 2.557], [10.138, 4.992, 10.34], [7.95, 3.382, 8.055], [1.318, 4.078, 7.583], [3.269, 9.935, 2.623], [10.362, 8.454, 5.011], [2.302, 8.368, 5.433], [3.029, 4.835, 9.442], [2.294, 3.529, 1.085], [4.218, 7.184, 8.822], [5.512, 4.003, 8.877], [1.047, 1.191, 8.853], [6.596, 8.205, 7.784], [5.67, 3.018, 2.757], [4.729, 6.05, 0.603], [7.791, 9.837, 3.59], [3.32, 10.272, 8.067], [6.039, 1.532, 7.589], [8.147, 3.614, 1.09], [1.476, 7.721, 2.701], [4.716, 1.008, 1.129], [3.858, 2.059, 6.23], [8.15, 1.013, 1.73], [4.227, 6.813, 4.323]], "Si": [[8.475, 9.933, 2.121], [1.782, 4.039, 2.518], [10.02, 7.982, 8.275], [1.098, 4.605, 6.107], [0.156, 2.356, 4.208], [9.062, 2.379, 1.642], [8.656, 5.027, 0.441], [3.774, 5.303, 4.505], [6.158, 3.565, 4.202], [3.541, 6.269, 9.968], [7.523, 7.085, 7.053], [3.758, 10.242, 1.071], [5.274, 1.349, 6.178], [0.936, 7.672, 5.891], [7.658, 1.753, 7.873], [2.595, 0.737, 9.076], [6.957, 4.564, 8.485]], "Y": [[1.086, 3.39, 9.748], [1.229, 9.639, 3.59], [3.713, 3.7, 7.582], [0.331, 6.94, 1.05], [8.802, 9.926, 5.666], [3.525, 7.397, 2.246]]}}, "run_times": ["a learned potential's quench at 7 K/ps in LAMMPS, 4 melts to a run, 4 runs (398 to 403 atoms): 3,933 to 5,340 s each on 4 vCPUs (AMD EPYC).", "a learned potential's quench of 6 small cells in LAMMPS (81 atoms): 224 s on 4 vCPUs (AMD EPYC).", "r²SCAN relaxation, 6 runs (79 to 81 atoms): 30 to 83 s each on 16 vCPUs (AMD EPYC, Intel Xeon).", "r²SCAN single point, 6 runs (79 to 81 atoms): 8 to 23 s each on 16 vCPUs (Intel Xeon).", "HSE06 single point, 6 runs (79 to 81 atoms): 20 to 48 s each on 16 vCPUs (AMD EPYC, Intel Xeon)."]}